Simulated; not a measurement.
{"subject": "Diffusion of C as an interstitial along the coincidence interface of NiAl(110) with Ta-terminated WC-type TaN(0001)", "series": ["Interstitials diffusing along the coincidence interface of NiAl(110) with Ta-terminated WC-type TaN(0001), in which the moving element changes", "Diffusion of C as an interstitial along interfaces of NiAl (CsCl type), in which the liner or cap changes"], "method": "Plane-wave PAW r²SCAN, at a cutoff of 510 eV, with no spin–orbit coupling, zero-point energy, tunnelling or entropy. The periodic cell has 296 sites and one defect, 11.8 Å from its images. Its size is fixed, as are the atoms at its second interface, 12.5 Å away through the NiAl and 11.0 Å on the other side. The perfect crystal's cell has 128 sites, and meshes that are about as dense. A learned potential proposed the defect's forms and the hops between them, some of several atoms at once, from 4.5 Å into the NiAl, where heights are negative, to 1.0 Å beyond the interface. The guest wasn't tried on the sites of the TaN or inside that, where it may lie lower. An optimiser of ours then relaxed on r²SCAN's forces the forms that might be lowest, and the forms and saddles of the lowest routes, aiming at 0.03 eV/Å, on 3 k-points and with a Gaussian smearing of 0.25 eV. Those runs had no spin. Hops in which atoms pass from site to site in a ring round the cell, or that take an antisite about half its width from the rest of the defect, were left out. Each relaxed hop was traced from end to end, in steps that move no atom by more than about 1 Å, so a short one may have no points but its ends and its top. No frequencies were calculated. Each energy is a single point on 17 k-points, with a search for lower electronic states, extrapolated from a smearing of 0.15 eV. There the program solves a few k-points and interpolates to the rest, and the search's trials take a coarser mesh. The other methods are such single points on r²SCAN's deciding structures, on 17 k-points, scaled to their own volume of NiAl: PBEsol (480 eV, lengths × 0.9993) and RPBE (480 eV, lengths × 1.0186). Lengths, charges and moments are r²SCAN's. A route is a chain of hops that carries C on without end, at least partly along the named direction, and its migration barrier is its highest point over that defect's lowest form. Each migration barrier counts from the lowest state in its own cell, so where the interface binds the mover it can have a higher one than the crystal and still carry more.", "known_errors": "In random cases without a gap, a second search, twice as hard and on another potential, changed the easiest direction's value by 0.03 eV on average (2% of the mean value), and by over 0.1 eV in 4 of 32, and the other direction's by 0.02 eV on average (1% of the mean value), and by over 0.1 eV in 3 of 32. In tests, mostly of metals' grain boundaries, a new search in a cell of about twice the area changed the easiest direction's value by 0.15 eV on average (8% of the mean value), and by over 0.1 eV in 7 of 12, and the other direction's by 0.13 eV on average (6% of the mean value), and by over 0.1 eV in 3 of 11. One ordered boundary or interface at 0 K isn't a real one, which is more disordered and has many routes.", "lab_check": "This sort missed its lab check, of activation energies along wires' interfaces. Differences between liners or caps were off by 0.39 eV, or 128% of their measured size. Real liners and caps are often amorphous, and ours are crystals.", "clean_interface": {"method": "r²SCAN", "surface_cells_of_wire_and_partner": [13, 20], "angle_between_their_shortest_lattice_vectors_deg": 16.1, "wire_strain_percent": 0, "partner_principal_strains_percent": [1.5, -0.6], "wire_thickness_A": 12.5, "partner_thickness_A": 11.0, "wire_atoms_in_a_full_layer": 26, "wire_atoms_added_at_the_interface": 0, "wires_outer_layers": [{"atoms": 26, "spacing_from_the_partners_first_layer_A": 2.31}], "pairs_across_the_interface": {"Al-N": {"shortest_A": 3.79}, "Al-Ta": {"shortest_A": 2.63, "within_3.49_A": {"pairs_per_nm2": 24.5, "mean_A": 2.92}}, "Ni-N": {"shortest_A": 3.62}, "Ni-Ta": {"shortest_A": 2.47, "within_3.53_A": {"pairs_per_nm2": 26.5, "mean_A": 2.9}}}, "work_of_separation_J_m2": 4.13, "work_of_parting_one_layer_within_the_wire_J_m2": 3.11, "found_by": "learned potentials' searches over translations and the number of the wire's formula units, with the lowest forms relaxed in r²SCAN. The orientation and termination were chosen, and the interface was kept sharp."}, "in_the_perfect_crystal": [{"defect": "C as an interstitial", "searched": {"PET-MAD": {"starts": 23, "forms": 2, "paths": 14}, "r²SCAN": {"forms": 2, "paths": 1}}, "forms": [{"form": "A", "C": {"neighbours_A": {"Al": [1.86, 1.86], "Ni": [1.95, 1.95, 1.95, 1.95]}, "next_atom_beyond_those_A": 3.22, "Voronoi_volume_A3": 7.1}, "over_the_lowest_form_eV": {"r²SCAN": 0.0}}, {"form": "B", "C": {"neighbours_A": {"Ni": [1.8, 1.8], "Al": [2.04, 2.04, 2.04, 2.04]}, "next_atom_beyond_those_A": 3.25, "Voronoi_volume_A3": 7.5, "Bader_charge_e": -2.45}, "over_the_lowest_form_eV": {"r²SCAN": 0.06}}], "main_hops": [{"hop": 1, "between_forms": ["B", "A"], "atoms_that_move_A": [["C", 1.43]], "C_at_the_top": {"neighbours_A": {"Ni": [1.85, 1.85], "Al": [1.92, 1.92]}, "next_atom_beyond_those_A": 2.41, "Voronoi_volume_A3": 7.9, "Bader_charge_e": -2.09}, "top_over_its_two_ends_eV": {"r²SCAN": [0.37, 0.43]}, "top_over_the_lowest_form_eV": {"r²SCAN": 0.43}}], "lowest_route_in_any_direction": {"hops_in_a_repeat": 2, "repeat_A": 2.86, "highest_hop": 1, "migration_barrier_eV": {"r²SCAN": 0.43, "PBEsol": 0.42, "RPBE": 0.41}}}], "at_the_interface": [{"defect": "C as an interstitial", "searched": {"PET-MAD": {"starts": 224, "forms": 63, "paths": 262}, "r²SCAN": {"forms": 12, "paths": 11, "further_tops_looked_at": 5}}, "forms": [{"form": "A", "C": {"height_A": -0.15, "neighbours_A": {"Ni": [1.95, 1.99], "Al": [1.98], "Ta": [2.13, 2.14, 2.18]}, "next_atom_beyond_those_A": 2.77, "Voronoi_volume_A3": 9.2}, "over_the_lowest_form_eV": {"r²SCAN": 0.0}}, {"form": "B", "C": {"height_A": -0.24, "neighbours_A": {"Ni": [1.89, 2.03], "Ta": [2.13, 2.17, 2.38], "Al": [2.16, 2.23]}, "next_atom_beyond_those_A": 2.88, "Voronoi_volume_A3": 8.9}, "over_the_lowest_form_eV": {"r²SCAN": 0.04}}, {"form": "C", "C": {"height_A": -0.15, "neighbours_A": {"Ni": [1.86, 2.0], "Al": [2.01], "Ta": [2.07, 2.16, 2.25]}, "next_atom_beyond_those_A": 2.78, "Voronoi_volume_A3": 9.1}, "over_the_lowest_form_eV": {"r²SCAN": 0.06}}, {"form": "D", "C": {"height_A": -0.18, "neighbours_A": {"Al": [1.96, 2.08], "Ni": [2.04, 2.28], "Ta": [2.09, 2.22, 2.23]}, "next_atom_beyond_those_A": 2.8, "Voronoi_volume_A3": 8.8}, "over_the_lowest_form_eV": {"r²SCAN": 0.1}}, {"form": "E", "C": {"height_A": -0.1, "neighbours_A": {"Ni": [1.86, 1.95], "Al": [1.99], "Ta": [2.07, 2.12, 2.24]}, "next_atom_beyond_those_A": 2.76, "Voronoi_volume_A3": 8.6}, "over_the_lowest_form_eV": {"r²SCAN": 0.11}}, {"form": "F", "C": {"height_A": -0.12, "neighbours_A": {"Ni": [1.92], "Al": [2.0, 2.06], "Ta": [2.12, 2.15, 2.16]}, "next_atom_beyond_those_A": 2.75, "Voronoi_volume_A3": 9.3}, "atoms_between_sites": ["Al", "Al", "C", "Ni", "Ni", "Ni"], "host_atoms_well_off_their_sites": 2, "over_the_lowest_form_eV": {"r²SCAN": 0.44}}, {"form": "G", "C": {"height_A": -0.09, "neighbours_A": {"Ni": [1.82, 1.94], "Al": [2.0], "Ta": [2.04, 2.19, 2.27]}, "next_atom_beyond_those_A": 3.14, "Voronoi_volume_A3": 8.7}, "over_the_lowest_form_eV": {"r²SCAN": 0.49}}, {"form": "H", "C": {"height_A": -0.12, "neighbours_A": {"Al": [1.93, 2.07], "Ni": [2.01], "Ta": [2.06, 2.17, 2.32]}, "next_atom_beyond_those_A": 2.9, "Voronoi_volume_A3": 9.5}, "over_the_lowest_form_eV": {"r²SCAN": 1.15}}], "main_hops": [{"hop": 1, "between_forms": ["H", "A"], "atoms_that_move_A": [["C", 1.51]], "C_at_the_top": {"height_A": -0.12, "neighbours_A": {"Al": [1.91, 2.28], "Ni": [1.94], "Ta": [2.01, 2.11]}, "next_atom_beyond_those_A": 2.64, "Voronoi_volume_A3": 9.7}, "top_over_its_two_ends_eV": {"r²SCAN": [0.04, 1.19]}, "top_over_the_lowest_form_eV": {"r²SCAN": 1.19}}, {"hop": 2, "between_forms": ["E", "H"], "atoms_that_move_A": [["C", 1.93]], "C_at_the_top": {"height_A": -0.09, "neighbours_A": {"Al": [1.92, 2.02], "Ta": [2.12, 2.13, 2.26], "Ni": [2.21, 2.51]}, "next_atom_beyond_those_A": 3.11, "Voronoi_volume_A3": 9.3}, "top_over_its_two_ends_eV": {"r²SCAN": [1.23, 0.19]}, "top_over_the_lowest_form_eV": {"r²SCAN": 1.34}}, {"hop": 3, "between_forms": ["E", "D"], "atoms_that_move_A": [["C", 3.04]], "C_at_the_top": {"height_A": -0.21, "neighbours_A": {"Ni": [1.79, 2.35], "Ta": [2.0, 2.18], "Al": [2.07]}, "next_atom_beyond_those_A": 2.55, "Voronoi_volume_A3": 9.8}, "top_over_its_two_ends_eV": {"r²SCAN": [1.36, 1.36]}, "top_over_the_lowest_form_eV": {"r²SCAN": 1.47}}, {"hop": 4, "between_forms": ["F", "G"], "atoms_that_move_A": [["C", 1.97], ["Ni", 0.92], ["Al", 0.8]], "C_at_the_top": {"height_A": -0.17, "neighbours_A": {"Ni": [1.81, 2.32], "Al": [2.0], "Ta": [2.01, 2.11]}, "next_atom_beyond_those_A": 2.66, "Voronoi_volume_A3": 9.7}, "top_over_its_two_ends_eV": {"r²SCAN": [1.04, 0.99]}, "top_over_the_lowest_form_eV": {"r²SCAN": 1.48}}], "lowest_route_along_[001]": {"highest_hop": 4, "migration_barrier_eV": {"r²SCAN": 1.48, "PBEsol": 1.5, "RPBE": 1.37}}, "lowest_route_along_[1-10]": {"highest_hop": 4, "migration_barrier_eV": {"r²SCAN": 1.48, "PBEsol": 1.5, "RPBE": 1.37}}}], "result": {"in the perfect crystal": {"migration_barrier_eV": {"r²SCAN": 0.43, "PBEsol": 0.42, "RPBE": 0.41}}, "along [001]": {"migration_barrier_eV": {"r²SCAN": 1.48, "PBEsol": 1.5, "RPBE": 1.37}}, "along [1-10]": {"migration_barrier_eV": {"r²SCAN": 1.48, "PBEsol": 1.5, "RPBE": 1.37}}, "segregation_energy_eV_negative_if_bound": {"r²SCAN": -3.01, "PBEsol": -2.98, "RPBE": -2.8}, "easiest_top_over_the_lowest_state_in_the_perfect_crystal_eV": {"r²SCAN": -1.53, "PBEsol": -1.48, "RPBE": -1.43}, "easiest_direction_less_the_perfect_crystal_eV": {"r²SCAN": 1.05, "PBEsol": 1.08, "RPBE": 0.97}, "agreement": "The methods agree on the sign. In r²SCAN, PBEsol and RPBE the migration barrier is higher along the interface. They span 0.11 eV, or 10% of the largest.", "with_the_segregation_energy_counted": {"about": "That difference plus the segregation energy is the change in the activation energy of the flux that this defect carries, while it's dilute and in equilibrium with the perfect crystal. A strongly bound one soon fills its sites, and then gains less. Another defect may carry more.", "easiest_direction_less_the_perfect_crystal_eV": {"r²SCAN": -1.96, "PBEsol": -1.9, "RPBE": -1.84}, "agreement": "The methods agree on the sign. In r²SCAN, PBEsol and RPBE that flux has a lower activation energy along the interface. They span 0.12 eV, or 6% of the largest."}, "log10_rates": {"about": "The common logarithm of (kT/h) exp(−E/kT), per second, with that migration barrier as E. The prefactor is assumed, and entropies and correlation are left out, so it may be off by a few powers of ten. It's for a defect that is already there.", "at_100_C": {"easiest direction": {"r²SCAN": -7.1, "PBEsol": -7.4, "RPBE": -5.6, "spread": 1.8}, "perfect crystal": {"r²SCAN": 7.1, "PBEsol": 7.2, "RPBE": 7.4, "spread": 0.3}}, "at_400_C": {"easiest direction": {"r²SCAN": 2.1, "PBEsol": 1.9, "RPBE": 2.9, "spread": 1.0}, "perfect crystal": {"r²SCAN": 9.9, "PBEsol": 10.0, "RPBE": 10.1, "spread": 0.2}}}}, "structures": {"of": "C as an interstitial, at the interface, relaxed in r²SCAN", "cell_A": [[-8.5906, 8.0993, 0.0], [-5.7271, -12.149, 0.0], [-0.0582, 0.4346, 23.472]], "interface_at_z_A": 11.74, "symbols": "Ni Al Ni Al Ni Al Ni Al Ni Al Ni Al Ni Al Ni Al Ni Al Ni Al Ni Al Ni Al Ni Al N N N N N N N N N N N N N N N N N N N N Ta Ta Ta Ta Ta Ta Ta Ta Ta Ta Ta Ta Ta Ta Ta Ta Ta Ta Ta Ta Ni Al Ni Al Ni Al Ni Al Ni Al Ni Al Ni Al Ni Al Ni Al Ni Al Ni Al Ni Al Ni Al Ni Al Ni Al Ni Al Ni Al Ni Al Ni Al Ni Al Ni Al Ni Al Ni Al Ni Al Ni Al Ni Al Ni Al Ni Al Ni Al Ni Al Ni Al Ni Al Ni Al Ni Al Ni Al Ni Al Ni Al Ni Al Ni Al Ni Al Ni Al Ni Al Ni Al Ni Al Ni Al Ni Al Ni Al Ni Al Ni Al Ni Al Ni Al Ni Al Ni Al Ni Al Ni Al Ni Al Ni Al Ni Al Ni Al Ni Al Ni Al Ni Al Ni Al Ni Al Ni Al Ta Ta Ta Ta Ta Ta Ta Ta Ta Ta Ta Ta Ta Ta Ta Ta Ta Ta Ta Ta N N N N N N N N N N N N N N N N N N N N Ta Ta Ta Ta Ta Ta Ta Ta Ta Ta Ta Ta Ta Ta Ta Ta Ta Ta Ta Ta N N N N N N N N N N N N N N N N N N N N Ta Ta Ta Ta Ta Ta Ta Ta Ta Ta Ta Ta Ta Ta Ta Ta Ta Ta Ta Ta C", "lowest_form_A": [[2.24, 0.24, 0.31], [3.98, 1.94, 0.38], [2.59, 3.9, 0.33], [3.86, 6.14, 0.37], [5.13, -3.79, 0.32], [6.63, -1.96, 0.76], [5.72, 0.19, 0.23], [6.76, 2.29, 0.41], [5.4, 4.26, 0.3], [6.88, 6.43, 0.41], [5.15, 8.22, 0.25], [6.65, 10.15, 0.38], [7.6, -4.04, 0.21], [9.5, -2.37, 0.36], [8.22, -0.26, 0.26], [9.32, 2.02, 0.49], [8.16, 4.39, 0.48], [9.72, 6.19, 0.52], [8.35, 8.36, 0.34], [3.87, -1.6, 0.38], [10.76, -0.13, 0.26], [12.14, 1.88, 0.44], [10.86, 3.87, 0.51], [12.32, 5.94, 0.4], [13.75, 3.96, 0.28], [9.38, -5.87, 0.36], [4.22, 6.55, 20.05], [7.08, 7.33, 20.07], [3.52, 3.7, 20.08], [6.37, 4.5, 20.1], [9.24, 5.31, 20.11], [2.79, 0.86, 20.07], [5.66, 1.66, 20.1], [8.54, 2.48, 20.09], [11.43, 3.31, 20.09], [7.81, 10.17, 20.08], [4.94, -1.16, 20.11], [7.82, -0.34, 20.09], [10.7, 0.48, 20.05], [4.97, 9.37, 20.08], [9.96, 8.14, 20.08], [7.13, -3.19, 20.1], [9.97, -2.36, 20.05], [12.12, 6.14, 20.08], [9.26, -5.2, 20.05], [5.68, 12.22, 20.07], [3.76, 8.17, 21.52], [6.63, 8.91, 21.55], [3.02, 5.34, 21.52], [5.82, 6.12, 21.52], [8.69, 6.94, 21.54], [2.3, 2.49, 21.53], [5.16, 3.28, 21.54], [8.04, 4.05, 21.6], [10.93, 4.97, 21.6], [1.61, -0.35, 21.52], [4.39, 0.44, 21.56], [7.35, 1.25, 21.55], [10.27, 2.1, 21.53], [13.14, 2.91, 21.53], [3.75, -2.44, 21.5], [6.64, -1.56, 21.6], [9.51, -0.69, 21.48], [5.93, -4.38, 21.54], [8.85, -3.58, 21.54], [8.06, -6.39, 21.52], [2.38, 2.09, 2.33], [3.87, 4.11, 2.37], [10.92, -2.04, 2.35], [12.33, 0.02, 2.37], [5.16, -1.93, 2.57], [6.71, 0.09, 2.47], [5.34, 2.13, 2.43], [6.69, 4.18, 2.45], [5.28, 6.18, 2.37], [6.69, 8.24, 2.37], [5.18, 10.17, 2.38], [0.89, 0.07, 2.35], [8.13, -2.02, 2.54], [9.49, 0.01, 2.41], [8.07, 2.12, 2.54], [9.49, 4.12, 2.51], [8.14, 6.2, 2.48], [9.54, 8.21, 2.44], [2.41, -1.88, 2.37], [3.85, 0.13, 2.4], [10.84, 2.05, 2.51], [12.34, 4.04, 2.42], [10.96, 6.1, 2.51], [6.59, -4.01, 2.46], [8.0, -6.05, 2.4], [9.48, -4.06, 2.38], [2.38, 4.12, 4.37], [3.79, 6.16, 4.4], [10.93, 0.1, 4.43], [12.37, 2.09, 4.45], [5.21, 0.07, 4.48], [6.64, 2.1, 4.52], [5.24, 4.14, 4.46], [6.65, 6.17, 4.47], [5.22, 8.19, 4.37], [6.65, 10.21, 4.4], [13.8, 4.12, 4.41], [0.91, 2.11, 4.37], [8.07, 0.04, 4.5], [9.47, 2.1, 4.53], [8.05, 4.14, 4.53], [9.49, 6.15, 4.51], [8.08, 8.17, 4.43], [3.74, -1.92, 4.51], [2.35, 0.11, 4.38], [3.8, 2.11, 4.41], [10.92, 4.11, 4.5], [6.62, -6.0, 4.45], [5.17, -3.96, 4.5], [6.62, -1.95, 4.51], [8.06, -3.97, 4.43], [9.54, -1.96, 4.46], [10.95, -1.9, 6.45], [3.8, 8.2, 6.43], [10.95, 2.12, 6.49], [12.37, 4.15, 6.44], [5.17, 2.1, 6.51], [6.61, 4.13, 6.55], [5.2, 6.18, 6.47], [6.66, 8.18, 6.44], [5.24, 10.22, 6.46], [0.89, 0.11, 6.4], [8.06, -5.93, 6.37], [9.52, -3.93, 6.4], [8.03, 2.13, 6.57], [9.49, 4.13, 6.54], [8.06, 6.13, 6.54], [9.46, 8.2, 6.53], [2.3, -1.9, 6.51], [3.74, 0.09, 6.48], [2.34, 2.12, 6.39], [3.78, 4.15, 6.43], [10.91, 6.18, 6.47], [6.6, -3.93, 6.46], [5.16, -1.92, 6.56], [6.61, 0.1, 6.54], [8.05, -1.92, 6.5], [9.47, 0.11, 6.46], [10.89, 0.14, 8.38], [12.43, 2.15, 8.49], [11.01, 4.16, 8.51], [6.6, -5.91, 8.41], [5.1, 4.1, 8.55], [6.59, 6.09, 8.54], [5.26, 8.15, 8.41], [6.61, 10.17, 8.53], [13.77, 4.22, 8.4], [0.85, 2.17, 8.34], [8.05, -3.86, 8.41], [9.5, -1.84, 8.47], [8.05, 4.13, 8.61], [9.54, 6.16, 8.56], [8.03, 8.12, 8.58], [3.68, -1.95, 8.58], [2.2, 0.1, 8.46], [3.7, 2.07, 8.51], [2.35, 4.14, 8.4], [3.73, 6.15, 8.48], [5.2, -3.9, 8.54], [6.62, -1.84, 8.56], [5.12, 0.1, 8.56], [6.57, 2.12, 8.59], [8.09, 0.18, 8.58], [9.54, 2.18, 8.55], [11.4, 2.22, 10.71], [12.41, 4.32, 10.53], [11.06, 6.31, 10.62], [6.74, -3.64, 10.5], [4.7, 6.1, 10.76], [6.6, 7.77, 10.6], [5.31, 9.86, 10.7], [0.66, -0.05, 10.47], [7.97, -5.8, 10.3], [9.56, -3.79, 10.29], [8.28, -1.71, 10.61], [9.54, 0.45, 10.56], [8.28, 5.96, 10.62], [9.53, 8.2, 10.57], [7.87, 10.04, 10.7], [3.46, -0.01, 10.52], [2.06, 1.95, 10.37], [3.64, 3.96, 10.55], [10.8, -1.77, 10.66], [3.73, 8.18, 10.2], [5.02, -1.82, 10.7], [6.56, 0.06, 10.57], [5.12, 2.0, 10.65], [6.47, 4.3, 10.58], [7.9, 2.3, 10.65], [9.65, 3.98, 10.57], [3.8, 8.16, 12.83], [6.67, 9.02, 12.95], [3.12, 5.34, 12.91], [6.01, 6.14, 12.89], [8.77, 6.95, 12.91], [2.4, 2.51, 12.9], [5.23, 3.32, 12.9], [8.05, 4.11, 12.9], [10.9, 4.9, 12.88], [1.71, -0.35, 12.91], [4.58, 0.46, 12.9], [7.37, 1.25, 12.9], [10.15, 2.06, 12.87], [13.1, 2.87, 12.87], [3.78, -2.37, 12.91], [6.66, -1.64, 12.87], [9.51, -0.83, 12.92], [5.83, -4.43, 12.91], [8.78, -3.61, 12.88], [8.11, -6.46, 12.84], [4.29, 6.53, 14.33], [7.13, 7.36, 14.38], [3.56, 3.71, 14.37], [6.42, 4.51, 14.37], [9.26, 5.32, 14.36], [2.87, 0.87, 14.36], [5.71, 1.68, 14.36], [8.54, 2.48, 14.36], [11.4, 3.28, 14.32], [7.86, 10.19, 14.38], [5.0, -1.17, 14.36], [7.84, -0.38, 14.35], [10.69, 0.46, 14.32], [4.98, 9.38, 14.34], [9.98, 8.16, 14.38], [7.11, -3.21, 14.36], [9.99, -2.4, 14.36], [12.12, 6.11, 14.34], [9.28, -5.23, 14.35], [5.7, 12.2, 14.34], [3.78, 8.16, 15.74], [6.64, 8.97, 15.79], [3.07, 5.32, 15.77], [5.93, 6.14, 15.78], [8.79, 6.94, 15.79], [2.36, 2.48, 15.78], [5.22, 3.3, 15.78], [8.08, 4.1, 15.78], [10.94, 4.91, 15.77], [1.64, -0.34, 15.77], [4.5, 0.46, 15.78], [7.36, 1.26, 15.78], [10.22, 2.08, 15.76], [13.08, 2.89, 15.76], [3.78, -2.37, 15.79], [6.64, -1.57, 15.78], [9.51, -0.76, 15.77], [5.93, -4.41, 15.77], [8.79, -3.6, 15.77], [8.07, -6.43, 15.76], [4.25, 6.54, 17.2], [7.12, 7.34, 17.23], [3.54, 3.7, 17.22], [6.4, 4.51, 17.23], [9.26, 5.31, 17.23], [2.83, 0.86, 17.22], [5.69, 1.67, 17.23], [8.55, 2.48, 17.22], [11.41, 3.3, 17.21], [7.83, 10.18, 17.22], [4.97, -1.16, 17.23], [7.83, -0.36, 17.22], [10.7, 0.46, 17.2], [4.96, 9.37, 17.21], [9.98, 8.15, 17.23], [7.11, -3.19, 17.22], [9.98, -2.38, 17.21], [12.12, 6.12, 17.22], [9.26, -5.21, 17.21], [5.68, 12.2, 17.21], [3.77, 8.16, 18.64], [6.63, 8.96, 18.66], [3.05, 5.33, 18.65], [5.91, 6.12, 18.66], [8.78, 6.93, 18.67], [2.34, 2.49, 18.65], [5.2, 3.29, 18.67], [8.06, 4.1, 18.68], [10.93, 4.92, 18.67], [1.62, -0.35, 18.65], [4.48, 0.46, 18.67], [7.34, 1.27, 18.67], [10.22, 2.09, 18.66], [13.08, 2.9, 18.65], [3.77, -2.38, 18.66], [6.63, -1.57, 18.68], [9.49, -0.75, 18.64], [5.92, -4.4, 18.66], [8.78, -3.58, 18.65], [8.06, -6.42, 18.65], [9.34, -5.26, 11.58]], "top_of_the_easiest_route_A": [[2.24, 0.24, 0.31], [3.98, 1.94, 0.38], [2.59, 3.9, 0.33], [3.86, 6.14, 0.37], [5.13, -3.79, 0.32], [6.63, -1.96, 0.76], [5.72, 0.19, 0.23], [6.76, 2.29, 0.41], [5.4, 4.26, 0.3], [6.88, 6.43, 0.41], [5.15, 8.22, 0.25], [6.65, 10.15, 0.38], [7.6, -4.04, 0.21], [9.5, -2.37, 0.36], [8.22, -0.26, 0.26], [9.32, 2.02, 0.49], [8.16, 4.39, 0.48], [9.72, 6.19, 0.52], [8.35, 8.36, 0.34], [3.87, -1.6, 0.38], [10.76, -0.13, 0.26], [12.14, 1.88, 0.44], [10.86, 3.87, 0.51], [12.32, 5.94, 0.4], [13.75, 3.96, 0.28], [9.38, -5.87, 0.36], [4.22, 6.55, 20.05], [7.08, 7.33, 20.07], [3.52, 3.7, 20.08], [6.37, 4.5, 20.1], [9.24, 5.31, 20.11], [2.79, 0.86, 20.07], [5.66, 1.66, 20.1], [8.54, 2.48, 20.09], [11.43, 3.31, 20.09], [7.81, 10.17, 20.08], [4.94, -1.16, 20.11], [7.82, -0.34, 20.09], [10.7, 0.48, 20.05], [4.97, 9.37, 20.08], [9.96, 8.14, 20.08], [7.13, -3.19, 20.1], [9.97, -2.36, 20.05], [12.12, 6.14, 20.08], [9.26, -5.2, 20.05], [5.68, 12.22, 20.07], [3.76, 8.17, 21.52], [6.63, 8.91, 21.55], [3.02, 5.34, 21.52], [5.82, 6.12, 21.52], [8.69, 6.94, 21.54], [2.3, 2.49, 21.53], [5.16, 3.28, 21.54], [8.04, 4.05, 21.6], [10.93, 4.97, 21.6], [1.61, -0.35, 21.52], [4.39, 0.44, 21.56], [7.35, 1.25, 21.55], [10.27, 2.1, 21.53], [13.14, 2.91, 21.53], [3.75, -2.44, 21.5], [6.64, -1.56, 21.6], [9.51, -0.69, 21.48], [5.93, -4.38, 21.54], [8.85, -3.58, 21.54], [8.06, -6.39, 21.52], [2.36, 2.12, 2.35], [3.85, 4.17, 2.37], [10.9, -2.0, 2.35], [12.31, 0.06, 2.37], [5.18, -1.86, 2.57], [6.71, 0.15, 2.45], [5.32, 2.19, 2.42], [6.68, 4.26, 2.44], [5.26, 6.24, 2.37], [6.68, 8.28, 2.37], [5.16, 10.22, 2.37], [0.88, 0.12, 2.36], [8.12, -1.95, 2.55], [9.48, 0.06, 2.4], [8.06, 2.21, 2.52], [9.5, 4.2, 2.51], [8.15, 6.26, 2.49], [9.54, 8.28, 2.45], [2.4, -1.83, 2.37], [3.84, 0.18, 2.41], [10.82, 2.1, 2.49], [12.33, 4.11, 2.42], [10.96, 6.19, 2.53], [6.6, -3.95, 2.49], [7.98, -6.0, 2.41], [9.46, -4.02, 2.4], [2.35, 4.22, 4.38], [3.76, 6.27, 4.39], [10.88, 0.2, 4.41], [12.32, 2.21, 4.41], [5.24, 0.2, 4.47], [6.64, 2.23, 4.5], [5.22, 4.26, 4.43], [6.63, 6.31, 4.46], [5.19, 8.31, 4.36], [6.64, 10.33, 4.38], [13.75, 4.22, 4.4], [0.88, 2.21, 4.39], [8.06, 0.16, 4.48], [9.44, 2.23, 4.5], [8.06, 4.29, 4.52], [9.5, 6.29, 4.54], [8.08, 8.3, 4.43], [3.75, -1.8, 4.5], [2.33, 0.23, 4.39], [3.79, 2.22, 4.4], [10.89, 4.23, 4.5], [6.61, -5.88, 4.49], [5.18, -3.84, 4.54], [6.63, -1.83, 4.53], [8.04, -3.85, 4.49], [9.52, -1.85, 4.48], [10.93, -1.75, 6.45], [3.72, 8.38, 6.38], [10.86, 2.31, 6.44], [12.3, 4.36, 6.46], [5.21, 2.28, 6.48], [6.6, 4.33, 6.51], [5.16, 6.38, 6.44], [6.6, 8.38, 6.42], [5.16, 10.41, 6.36], [0.86, 0.29, 6.39], [8.02, -5.79, 6.46], [9.49, -3.77, 6.44], [8.04, 2.32, 6.55], [9.46, 4.36, 6.56], [8.02, 6.36, 6.54], [9.45, 8.4, 6.54], [2.31, -1.71, 6.45], [3.76, 0.27, 6.46], [2.32, 2.3, 6.4], [3.78, 4.32, 6.41], [10.9, 6.39, 6.56], [6.61, -3.75, 6.55], [5.16, -1.74, 6.58], [6.62, 0.27, 6.54], [8.06, -1.76, 6.54], [9.45, 0.28, 6.48], [10.89, 0.37, 8.41], [12.23, 2.47, 8.36], [10.9, 4.56, 8.58], [6.66, -5.62, 8.57], [5.14, 4.34, 8.48], [6.49, 6.39, 8.52], [5.07, 8.51, 8.34], [6.61, 10.48, 8.36], [13.74, 4.43, 8.4], [0.82, 2.41, 8.39], [8.12, -3.61, 8.54], [9.54, -1.64, 8.52], [7.97, 4.41, 8.59], [9.41, 6.48, 8.6], [7.94, 8.42, 8.52], [3.64, -1.71, 8.57], [2.23, 0.37, 8.4], [3.79, 2.31, 8.43], [2.38, 4.36, 8.38], [3.72, 6.42, 8.49], [5.16, -3.67, 8.64], [6.62, -1.66, 8.58], [5.12, 0.28, 8.56], [6.6, 2.32, 8.6], [8.07, 0.36, 8.57], [9.48, 2.45, 8.57], [10.95, 2.8, 10.59], [12.45, 4.65, 10.56], [11.06, 6.58, 10.63], [6.72, -3.39, 10.59], [4.82, 6.49, 10.68], [6.33, 8.36, 10.32], [5.13, 10.73, 10.13], [0.77, 0.57, 10.51], [8.17, -5.34, 10.63], [9.78, -3.54, 10.48], [8.34, -1.56, 10.64], [9.49, 0.59, 10.56], [7.59, 6.48, 10.75], [9.32, 8.36, 10.6], [7.8, 10.39, 10.66], [3.42, 0.31, 10.52], [2.26, 2.41, 10.18], [3.8, 4.24, 10.52], [10.96, -1.41, 10.6], [3.61, 8.8, 10.36], [4.87, -1.63, 10.7], [6.53, 0.16, 10.58], [5.12, 2.12, 10.64], [6.46, 4.37, 10.59], [8.08, 2.53, 10.67], [9.4, 4.69, 10.6], [3.84, 8.07, 12.9], [6.8, 8.87, 12.99], [3.08, 5.33, 12.89], [5.99, 6.08, 12.91], [8.9, 6.85, 12.91], [2.37, 2.45, 12.72], [5.22, 3.3, 12.91], [8.07, 4.08, 12.92], [10.93, 4.87, 12.91], [1.71, -0.39, 12.91], [4.58, 0.44, 12.9], [7.4, 1.27, 12.89], [10.21, 2.03, 12.86], [13.08, 2.85, 12.83], [3.82, -2.38, 12.93], [6.66, -1.61, 12.88], [9.53, -0.84, 12.9], [5.9, -4.45, 12.92], [8.68, -3.62, 12.9], [8.08, -6.48, 12.88], [4.29, 6.49, 14.36], [7.16, 7.27, 14.4], [3.54, 3.67, 14.32], [6.42, 4.48, 14.38], [9.3, 5.27, 14.39], [2.86, 0.84, 14.32], [5.71, 1.66, 14.36], [8.56, 2.46, 14.36], [11.42, 3.24, 14.34], [7.87, 10.15, 14.39], [5.0, -1.19, 14.37], [7.85, -0.38, 14.34], [10.72, 0.42, 14.33], [5.01, 9.33, 14.35], [10.0, 8.13, 14.39], [7.11, -3.2, 14.37], [9.98, -2.41, 14.35], [12.14, 6.09, 14.36], [9.27, -5.24, 14.31], [5.71, 12.16, 14.33], [3.8, 8.13, 15.76], [6.66, 8.94, 15.8], [3.07, 5.29, 15.76], [5.94, 6.1, 15.79], [8.81, 6.91, 15.8], [2.35, 2.46, 15.73], [5.22, 3.27, 15.78], [8.08, 4.08, 15.8], [10.95, 4.88, 15.78], [1.64, -0.37, 15.77], [4.5, 0.44, 15.77], [7.37, 1.25, 15.78], [10.24, 2.05, 15.76], [13.1, 2.86, 15.76], [3.8, -2.4, 15.8], [6.65, -1.58, 15.78], [9.51, -0.78, 15.77], [5.94, -4.42, 15.79], [8.8, -3.62, 15.76], [8.09, -6.45, 15.76], [4.26, 6.52, 17.21], [7.12, 7.32, 17.23], [3.54, 3.68, 17.2], [6.41, 4.49, 17.23], [9.27, 5.29, 17.24], [2.82, 0.86, 17.2], [5.69, 1.66, 17.22], [8.56, 2.46, 17.23], [11.42, 3.28, 17.22], [7.84, 10.16, 17.23], [4.98, -1.17, 17.23], [7.83, -0.36, 17.22], [10.7, 0.45, 17.2], [4.97, 9.36, 17.21], [9.99, 8.13, 17.23], [7.12, -3.2, 17.22], [9.98, -2.39, 17.2], [12.13, 6.11, 17.22], [9.27, -5.23, 17.2], [5.69, 12.19, 17.2], [3.77, 8.15, 18.64], [6.63, 8.95, 18.66], [3.05, 5.32, 18.64], [5.91, 6.11, 18.66], [8.78, 6.92, 18.68], [2.34, 2.48, 18.64], [5.2, 3.28, 18.66], [8.07, 4.09, 18.68], [10.93, 4.91, 18.68], [1.62, -0.36, 18.65], [4.48, 0.45, 18.66], [7.35, 1.26, 18.67], [10.22, 2.08, 18.66], [13.08, 2.89, 18.65], [3.77, -2.39, 18.66], [6.64, -1.57, 18.68], [9.5, -0.76, 18.64], [5.92, -4.41, 18.67], [8.78, -3.59, 18.65], [8.07, -6.43, 18.64], [5.74, 9.82, 11.57]]}, "run_times": ["search for forms and paths on the learned potential PET-MAD (297 atoms): 5,683 s on 16 vCPUs (Intel Xeon).", "r²SCAN relaxations of forms, paths and saddles in the DFT code, 24 runs (297 atoms): 596 to 6,905 s each on 16 vCPUs (AMD EPYC, Intel Xeon, Intel Xeon 6975P-C).", "search for forms and paths on the learned potential PET-MAD, 9 runs (129 to 297 atoms): 2 to 4,154 s each on 8 vCPUs (AMD EPYC, Intel Xeon).", "r²SCAN single point, with a search for lower electronic states, in the DFT code, 12 runs (297 atoms): 92 to 97 s each on one H100.", "PBEsol stresses of the perfect crystal, for its lattice, in the DFT code (2 atoms): 5 s on 16 vCPUs (AMD EPYC).", "PBEsol single point, with a search for lower electronic states, in the DFT code, 6 runs (129 to 297 atoms): 22 to 55 s each on one H100.", "RPBE stresses of the perfect crystal, for its lattice, in the DFT code (2 atoms): 7 s on 16 vCPUs (AMD EPYC).", "RPBE single point, with a search for lower electronic states, in the DFT code, 6 runs (129 to 297 atoms): 22 to 74 s each on one H100.", "r²SCAN single point, with a search for lower electronic states, in the DFT code, 2 runs (128 to 296 atoms): 31 to 91 s each on one H200.", "PBEsol single point, with a search for lower electronic states, in the DFT code, 2 runs (128 to 296 atoms): 17 to 43 s each on one H200.", "RPBE single point, with a search for lower electronic states, in the DFT code, 2 runs (128 to 296 atoms): 22 to 45 s each on one H200.", "r²SCAN relaxations of forms, paths and saddles in the DFT code, 3 runs (129 atoms): 252 to 481 s each on 8 vCPUs (Intel Xeon).", "r²SCAN single point, with a search for lower electronic states, in the DFT code, 3 runs (129 atoms): 275 to 634 s each on 16 vCPUs (AMD EPYC, Intel Xeon)."]}